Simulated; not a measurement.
{"series": "Ordered monolayers: R–PO(OH)₂ → RPO₃H* + ½ H₂; bare Re(0001); 3.81 molecules per nm²", "what_changes": "the tail", "about": "These values are gathered from the members' own records, and the series may have further members that aren't given here. A pair of members is compared in the methods that have both. The methods disagree on it if two put it in opposite orders, each by more than any stated margin, and it's otherwise too close to tell if one is within that margin. Signs are counted likewise. A percentage is null where the mean size is within the margin. Agreement between methods doesn't show that they're right.", "quantities": [{"quantity": "the energy of the equation, per molecule, in eV", "methods_and_checks": ["Plane-wave PAW DFT in VASP 6.6.1, at 0 K with no vibrations. rev-vdW-DF2 relaxed the structures, and r²SCAN+rVV10, optB88-vdW and BEEF-vdW are single points on those. These calculations missed our marks against measured monolayers, as their changes of work function are off by 69 to 87%, mostly too negative, and their energies are unchecked. A second, harder search of 55 random layers found a packing over 0.1 eV lower for 3 of them, by up to 0.3 eV (16%). It moved their changes of work function, which depend strongly on the packing, by about 0.14 eV (12%) on average, and by up to 1.6 eV."], "members": [{"member": "R = butyl", "rev-vdW-DF2": -2.51, "r²SCAN+rVV10": -2.75, "optB88-vdW": -2.67, "BEEF-vdW": -1.95}, {"member": "R = phenyl", "rev-vdW-DF2": -2.58, "r²SCAN+rVV10": -2.85, "optB88-vdW": -2.74, "BEEF-vdW": -2.03}, {"member": "R = octyl", "rev-vdW-DF2": -2.84, "r²SCAN+rVV10": -3.09, "optB88-vdW": -3.15, "BEEF-vdW": -2.19}, {"member": "R = 1H,1H,2H,2H-perfluorodecyl", "rev-vdW-DF2": -2.79, "r²SCAN+rVV10": -3.38, "optB88-vdW": -3.41, "BEEF-vdW": -2.33}, {"member": "R = dodecyl", "rev-vdW-DF2": -3.17, "r²SCAN+rVV10": -3.42, "optB88-vdW": -3.62, "BEEF-vdW": -2.43}, {"member": "R = octadecyl", "rev-vdW-DF2": -3.68, "r²SCAN+rVV10": -3.92, "optB88-vdW": -4.34, "BEEF-vdW": -2.98}], "agreement": {"margin": 0.1, "all methods": {"on_each_member's_sign": {"agree": 6, "disagree": 0}, "on_each_pair's_order": {"agree": 12, "disagree": 0, "too_close_to_tell": 3}}, "r²SCAN+rVV10 against rev-vdW-DF2": {"on_each_member's_sign": {"agree": 6, "disagree": 0}, "on_each_pair's_order": {"agree": 12, "disagree": 0, "too_close_to_tell": 3}, "mean_difference": -0.307, "mean_absolute_difference_as_percent_of_the_mean_size": 10.5, "mean_absolute_difference_in_changes_between_members_as_percent_of_their_mean_size": 24.0}, "optB88-vdW against rev-vdW-DF2": {"on_each_member's_sign": {"agree": 6, "disagree": 0}, "on_each_pair's_order": {"agree": 13, "disagree": 0, "too_close_to_tell": 2}, "mean_difference": -0.393, "mean_absolute_difference_as_percent_of_the_mean_size": 13.4, "mean_absolute_difference_in_changes_between_members_as_percent_of_their_mean_size": 52.4}, "BEEF-vdW against rev-vdW-DF2": {"on_each_member's_sign": {"agree": 6, "disagree": 0}, "on_each_pair's_order": {"agree": 12, "disagree": 0, "too_close_to_tell": 3}, "mean_difference": 0.61, "mean_absolute_difference_as_percent_of_the_mean_size": 20.8, "mean_absolute_difference_in_changes_between_members_as_percent_of_their_mean_size": 25.3}}}, {"quantity": "the change of work function, in eV", "methods_and_checks": ["Plane-wave PAW DFT in VASP 6.6.1, at 0 K with no vibrations. rev-vdW-DF2 relaxed the structures, and r²SCAN+rVV10, optB88-vdW and BEEF-vdW are single points on those. These calculations missed our marks against measured monolayers, as their changes of work function are off by 69 to 87%, mostly too negative, and their energies are unchecked. A second, harder search of 55 random layers found a packing over 0.1 eV lower for 3 of them, by up to 0.3 eV (16%). It moved their changes of work function, which depend strongly on the packing, by about 0.14 eV (12%) on average, and by up to 1.6 eV."], "members": [{"member": "R = butyl", "rev-vdW-DF2": -2.53, "r²SCAN+rVV10": -2.56, "optB88-vdW": -2.47, "BEEF-vdW": -2.37}, {"member": "R = phenyl", "rev-vdW-DF2": -2.65, "r²SCAN+rVV10": -2.72, "optB88-vdW": -2.59, "BEEF-vdW": -2.49}, {"member": "R = octyl", "rev-vdW-DF2": -2.45, "r²SCAN+rVV10": -2.49, "optB88-vdW": -2.39, "BEEF-vdW": -2.3}, {"member": "R = 1H,1H,2H,2H-perfluorodecyl", "rev-vdW-DF2": -0.5}, {"member": "R = dodecyl", "rev-vdW-DF2": -2.4, "r²SCAN+rVV10": -2.43, "optB88-vdW": -2.34, "BEEF-vdW": -2.24}, {"member": "R = octadecyl", "rev-vdW-DF2": -2.48, "r²SCAN+rVV10": -2.53, "optB88-vdW": -2.43, "BEEF-vdW": -2.33}]}]}